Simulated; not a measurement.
{"property": "local vibrational modes of a defect", "host": "zinc-blende GaAs", "formula": "GaAs", "defect": "S on a site of As paired with Si on a site of Ga", "symbol": "S_As–Si_Ga", "charge": "0", "space_group_of_the_host": "F-43m", "series": ["Local modes of S on a site of As paired with another defect, in zinc-blende GaAs", "Local modes of S_As–Si_Ga in zinc-blende GaAs, by charge", "Local modes of S_As–Si_Ga(0) across hosts"], "method": "Every value is calculated by DFT, and not measured, in the plane-wave PAW program VASP 6.6.1, and is in the meta-GGA r²SCAN unless it's under another method's name. The cell has 64 sites, on the lattice of r²SCAN in our DFT code, with a shifted 2×2×2 k-mesh, a cutoff of 500 eV and the PAW files As_GW, Ga_d_GW, S_GW and Si. Each run began with a rough one in PBEsol. The form and spin that it starts from were the lowest at this charge in HSE06, in a search of many sites, shapes and spins in our DFT code, on an earlier build, in which this charge is stable for some Fermi levels. That leaves out states whose carrier spreads into the host's bands. Such a search misses a lower form in about 4% of cases. r²SCAN relaxed that start, and moved each light atom (S#1 and Si#2) by ±0.02 Å along three axes. The other force constants began as the perfect supercell's in r²SCAN, with guessed springs for new bonds. Those that a local mode needs were then calculated, by further moves along it, until at least 95% of it lay along calculated moves. That analysis is by our own code. To compare methods, r²SCAN, the screened hybrid HSE06 and the GGAs PBEsol and RPBE were each set to relax the defect in a cell of 64 sites with one k-point, and to move it there along the highest of those modes, up to three (only the highest of a degenerate set), allowing for a small change in their shape. All keep that one lattice. Each method's own would change its values. There is no dispersion term, spin–orbit coupling, temperature or zero-point expansion of the lattice.", "lab_check": "For modes of heavier atoms, r²SCAN passed a check against 45 measured lines in semiconductors, with none in an oxide. It found no mode for one. Its harmonic values of the rest were 2.0% off on average and 9% at worst, and its changes between defects in one host were 8% off, with the right sign in 269 of the 270 that were over 3%. HSE06 was about 2% off, and PBEsol and RPBE 3 to 4% too low. Over both H and heavier atoms, 45 isotope shifts were 4.6% off. Most of the measured lines were read in abstracts, reviews and tables, and no mode in a gap of the host's bands was among them.", "known_error": "No larger cell was tried in this host. In silicon, a cell of this size with this k-mesh mostly gave wavenumbers up to 3% lower than one of 216 sites, and another structure for H beside Pt or Ag. Harder PAW files at 950 eV changed 115 defects' modes by 0.5% on average and 7% at most. Moving every atom changed three defects' by at most 0.2%. A mode near a band's edge can count as local in one cell and not in another, and one can be missed if it's weakly localised, above all in a gap, or if it lies mostly on a displaced neighbour. Under 1,000 cm⁻¹ HSE06's values, which come from its forces, are now and then rough. ", "definitions": "A local mode here lies outside the perfect crystal's phonon bands (over 1% above their top, or in a gap and 2.5% clear of them), and has at least 30% of its kinetic energy on the light atoms and their neighbours. The defect's other atoms may have modes of their own, which are given apart, and only where they were calculated and lie over 2% above the bands. The point group is that of the atoms within about 3 Å of the defect, to 0.05 Å. Modes that it makes degenerate are given as one, at their mean, since the cell's shape and its k-points can split them, and can lower the point group too. Wavenumbers are harmonic unless they're called anharmonic, and are for each element's commonest isotope. Whether a mode shows in infrared absorption or Raman scattering isn't calculated. A light atom's force constants and own wavenumbers are with every other atom held, along its three principal axes, and aren't lines of a spectrum. Its quartiles are those of the wavenumbers among which its kinetic energy along that axis is shared once all atoms move. Inside the host's bands these are rough, since they rest mostly on the perfect crystal's force constants, and are no sharp lines. A small v is a vacancy.", "notes": ["PBEsol has no values, as by our test it relaxed to another structure, or put the unpaired electrons elsewhere.", "RPBE has no values, as by our test it relaxed to another structure, or put the unpaired electrons elsewhere."], "structure_in_r²SCAN": {"shape": "One S lies 0.78 Å from a 4-fold site of As, with 3 Ga at 2.34 Å. One Si lies on a 4-fold site of Ga, with 3 As at 2.44 Å and 1 S at 3.09 Å. Those two atoms are 3.09 Å apart.", "point_group": "C3v", "atoms_Å": {"S#1": "0.000 0.000 0.000", "Si#2": "-1.776 1.779 1.790", "Ga#3": "1.044 1.819 -1.043", "Ga#4": "1.043 -1.043 1.820", "Ga#5": "-1.819 -1.044 -1.043", "As#6": "-0.574 3.285 3.286", "As#7": "-3.282 0.577 3.286", "As#8": "-3.277 3.279 0.579"}, "largest_force_left_eV/Å": 0.009}, "electrons_in_r²SCAN": {"net_spin_μB": 0, "least_gap_within_one_spin_at_the_k_point_eV": 0.76, "energies_of_other_net_spins_above_it_unrelaxed_with_64_sites_and_one_k_point_eV": {"2 μB": 0.85}}, "top_of_the_host's_phonon_bands_in_r²SCAN": "285 cm⁻¹, from the force constants of a perfect cell of 216 sites. Those lack the long-range field of the longest longitudinal optical waves, which may lie higher, or in a gap. Without that field a gap among the optical bands can also close, and a mode in it then isn't listed.", "local_modes": [{"r²SCAN_wavenumber_cm⁻¹": 330, "degeneracy": 2, "split_in_this_cell_into_cm⁻¹": [330, 330], "lies": "16% above the host's phonon bands", "motion": "It's shared by S#1 and Si#2.", "shares_of_its_kinetic_energy": {"S#1": 0.59, "Si#2": 0.17, "Ga#4": 0.04, "Ga#3": 0.04, "Ga#5": 0.04, "As#6": 0.02, "As#7": 0.02}, "isotopes_in_r²SCAN": [{"change": "³⁴S in place of ³²S at S#1", "wavenumber_cm⁻¹": 326, "shift_cm⁻¹": -4.1}, {"change": "³⁰Si in place of ²⁸Si at Si#2", "wavenumber_cm⁻¹": 329, "shift_cm⁻¹": -1.1}], "by_method_with_64_sites_and_one_k_point_cm⁻¹": {"r²SCAN": 343, "HSE06": 349}, "methods'_range_as_%_of_their_mean": 1.7}, {"r²SCAN_wavenumber_cm⁻¹": 322, "degeneracy": 2, "split_in_this_cell_into_cm⁻¹": [322, 321], "lies": "13% above the host's phonon bands", "motion": "It's shared by S#1 and Si#2.", "shares_of_its_kinetic_energy": {"Si#2": 0.5, "S#1": 0.18, "As#6": 0.08, "As#7": 0.08, "As#8": 0.08}, "isotopes_in_r²SCAN": [{"change": "³⁴S in place of ³²S at S#1", "wavenumber_cm⁻¹": 318, "shift_cm⁻¹": -3.4}, {"change": "³⁰Si in place of ²⁸Si at Si#2", "wavenumber_cm⁻¹": 315, "shift_cm⁻¹": -6.2}], "by_method_with_64_sites_and_one_k_point_cm⁻¹": {"r²SCAN": 325, "HSE06": 329}, "methods'_range_as_%_of_their_mean": 1.0}, {"r²SCAN_wavenumber_cm⁻¹": 299, "degeneracy": 1, "lies": "5% above the host's phonon bands, but so near them that the longest longitudinal optical waves, which the cell lacks, may reach it", "shares_of_its_kinetic_energy": {"Si#2": 0.47, "As#8": 0.1, "As#7": 0.09, "As#6": 0.08}, "moves_for_a_longest_of_1": {"S#1": "-0.09 0.09 0.08", "Si#2": "0.60 -0.59 -0.55", "Ga#3": "-0.04 -0.03 0.04", "Ga#4": "-0.04 0.04 -0.03", "Ga#5": "0.03 0.04 0.04", "As#6": "-0.11 0.17 0.16", "As#7": "-0.17 0.11 0.17", "As#8": "-0.18 0.18 0.11"}, "changes_of_bonds_with_those_moves": {"Si#2–As#6": 0.55, "Si#2–As#7": 0.57, "Si#2–As#8": 0.62}, "direction_of_Si#2's_move": "2° from a ⟨111⟩ direction", "isotopes_in_r²SCAN": [{"change": "³⁰Si in place of ²⁸Si at Si#2", "wavenumber_cm⁻¹": 295, "shift_cm⁻¹": -4.4}], "by_method_with_64_sites_and_one_k_point_cm⁻¹": {"r²SCAN": 302, "HSE06": 307}, "methods'_range_as_%_of_their_mean": 1.6}], "light_atoms_in_r²SCAN": [{"atom": "S#1", "neighbours_Å": {"Ga#3": 2.342, "Ga#5": 2.342, "Ga#4": 2.342}, "principal_axes": [{"axis": "0.62 0.77 -0.15", "force_constant_eV/Å²": 10.5, "own_wavenumber_cm⁻¹": 300, "quartiles_cm⁻¹": [320, 330, 330]}, {"axis": "-0.53 0.27 -0.80", "force_constant_eV/Å²": 10.5, "own_wavenumber_cm⁻¹": 299, "quartiles_cm⁻¹": [320, 330, 330]}, {"axis": "0.58 -0.58 -0.58", "force_constant_eV/Å²": 1.96, "own_wavenumber_cm⁻¹": 129, "quartiles_cm⁻¹": [80, 110, 130]}]}, {"atom": "Si#2", "neighbours_Å": {"As#6": 2.439, "As#7": 2.44, "As#8": 2.443}, "principal_axes": [{"axis": "0.70 0.71 0.01", "force_constant_eV/Å²": 8.15, "own_wavenumber_cm⁻¹": 281, "quartiles_cm⁻¹": [210, 320, 320]}, {"axis": "-0.38 0.39 -0.84", "force_constant_eV/Å²": 8.04, "own_wavenumber_cm⁻¹": 279, "quartiles_cm⁻¹": [210, 320, 320]}, {"axis": "0.60 -0.59 -0.55", "force_constant_eV/Å²": 6.81, "own_wavenumber_cm⁻¹": 257, "quartiles_cm⁻¹": [240, 270, 300]}]}], "bonds_by_method_with_64_sites_and_one_k_point_Å": {"mean from S#1 to Ga#3, Ga#5 and Ga#4": {"r²SCAN": 2.35, "HSE06": 2.346}, "mean from Si#2 to As#6, As#7 and As#8": {"r²SCAN": 2.438, "HSE06": 2.436}}, "host_crystal": {"primitive_cell_Å": ["2.8340 -2.8341 0.0000", "-2.8340 0.0000 -2.8340", "2.8340 2.8341 0.0000"], "supercell_matrices": {"64 sites": [[2, 4, 2], [2, 0, 2], [2, 0, -2]]}}, "run_times": ["r²SCAN relaxation, force constants and local modes, in VASP, in the small cell, on a 2×2×2 k-mesh (64 atoms): 4,672 s on 32 vCPUs (AMD EPYC).", "r²SCAN relaxation and displacements, in VASP, in the small cell (64 atoms): 1,466 s on 16 vCPUs (AMD EPYC).", "HSE06 relaxation and displacements, in VASP, in the small cell (64 atoms): 2,181 s on 32 vCPUs (AMD EPYC).", "PBEsol relaxation and displacements, in VASP, in the small cell (64 atoms): 590 s on 16 vCPUs (AMD EPYC).", "RPBE relaxation and displacements, in VASP, in the small cell (64 atoms): 672 s on 16 vCPUs (AMD EPYC).", "r²SCAN single point at another spin, in VASP, in the small cell (64 atoms): 99 s on 32 vCPUs (AMD EPYC)."]}